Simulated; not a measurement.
{"property": "local vibrational modes of a defect", "host": "silicon", "formula": "Si", "defect": "Bi on a site of Si paired with C on a site of Si", "symbol": "Bi_Si–C_Si", "charge": "+1", "space_group_of_the_host": "Fd-3m", "series": ["Local modes of C on a site of Si paired with another defect, in silicon", "Local modes of Bi_Si–C_Si in silicon, by charge", "Local modes of Bi_Si–C_Si(+1) across hosts"], "method": "Every value is calculated by DFT, and not measured, in the plane-wave PAW program VASP 6.6.1, and is in the meta-GGA r²SCAN unless it's under another method's name. The cell has 216 sites, on the lattice of r²SCAN in our DFT code, with one mean-value k-point, a cutoff of 500 eV and the PAW files Bi_d_GW, C_GW_new and Si. Its charge has a uniform background, and its forces no correction for that. Each run began with a rough one in PBEsol, from neutral atoms, whose mismatch in charge can set off a BRMIX warning there. The form and spin that it starts from were the lowest at this charge in HSE06, in a search of many sites, shapes and spins in our DFT code, on an earlier build, in which this charge is stable for some Fermi levels. That leaves out states whose carrier spreads into the host's bands. Such a search misses a lower form in about 4% of cases. r²SCAN relaxed that start, and moved the light atom (C#1) by ±0.02 Å along three axes. The other force constants began as the perfect supercell's in r²SCAN, with guessed springs for new bonds. Those that a local mode needs were then calculated, by further moves along it, until at least 95% of it lay along calculated moves. That analysis is by our own code. To compare methods, r²SCAN, the screened hybrid HSE06 and the GGAs PBEsol and RPBE were each set to relax the defect in a cell of 64 sites with one k-point, and to move it there along the highest of those modes, up to three (only the highest of a degenerate set), allowing for a small change in their shape. All keep that one lattice. Each method's own would change its values. There is no dispersion term, spin–orbit coupling, temperature or zero-point expansion of the lattice.", "lab_check": "For modes of heavier atoms, r²SCAN passed a check against 45 measured lines in semiconductors, with none in an oxide. It found no mode for one. Its harmonic values of the rest were 2.0% off on average and 9% at worst, and its changes between defects in one host were 8% off, with the right sign in 269 of the 270 that were over 3%. HSE06 was about 2% off, and PBEsol and RPBE 3 to 4% too low. Over both H and heavier atoms, 45 isotope shifts were 4.6% off. Most of the measured lines were read in abstracts, reviews and tables, and no mode in a gap of the host's bands was among them.", "known_error": "In four defects in silicon, a 2×2×2 k-mesh changed the local modes in this cell by at most 1.3%. But it changed the two of H beside Pt by 6% and 25%, and H beside Ag didn't converge on it, so a defect with a deep level and a soft bond can be much further off. Harder PAW files at 950 eV changed 115 defects' modes by 0.5% on average and 7% at most. Moving every atom changed three defects' by at most 0.2%. A mode near a band's edge can count as local in one cell and not in another, and one can be missed if it's weakly localised, above all in a gap, or if it lies mostly on a displaced neighbour. Under 1,000 cm⁻¹ HSE06's values, which come from its forces, are now and then rough. ", "definitions": "A local mode here lies outside the perfect crystal's phonon bands (over 1% above their top, or in a gap and 2.5% clear of them), and has at least 30% of its kinetic energy on the light atoms and their neighbours. The defect's other atoms may have modes of their own, which are given apart, and only where they were calculated and lie over 2% above the bands. The point group is that of the atoms within about 3 Å of the defect, to 0.05 Å. Modes that it makes degenerate are given as one, at their mean, since the cell's shape and its k-points can split them, and can lower the point group too. Wavenumbers are harmonic unless they're called anharmonic, and are for each element's commonest isotope. Whether a mode shows in infrared absorption or Raman scattering isn't calculated. A light atom's force constants and own wavenumbers are with every other atom held, along its three principal axes, and aren't lines of a spectrum. Its quartiles are those of the wavenumbers among which its kinetic energy along that axis is shared once all atoms move. Inside the host's bands these are rough, since they rest mostly on the perfect crystal's force constants, and are no sharp lines. A small v is a vacancy.", "structure_in_r²SCAN": {"shape": "One C lies on a 4-fold site of Si, with 3 Si at 1.99 Å and 1 Bi at 2.40 Å. One Bi lies on a 4-fold site of Si, with 1 C at 2.40 Å and 3 Si at 2.66 Å. Those two atoms are 2.40 Å apart.", "point_group": "C3v", "atoms_Å": {"C#1": "0.000 0.000 0.000", "Si#2": "1.290 -1.068 1.069", "Si#3": "-1.069 -1.069 -1.290", "Si#4": "-1.068 1.290 1.069", "Bi#5": "1.387 1.387 -1.387"}, "largest_force_left_eV/Å": 0.004}, "electrons_in_r²SCAN": {"net_spin_μB": 0, "least_gap_within_one_spin_at_the_k_point_eV": 0.88, "energies_of_other_net_spins_above_it_unrelaxed_with_64_sites_and_one_k_point_eV": {"2 μB": 1.04}}, "top_of_the_host's_phonon_bands_in_r²SCAN": "519 cm⁻¹, from the force constants of a perfect cell of 216 sites.", "local_modes": [{"r²SCAN_wavenumber_cm⁻¹": 631, "degeneracy": 2, "split_in_this_cell_into_cm⁻¹": [631, 631], "lies": "22% above the host's phonon bands", "shares_of_its_kinetic_energy": {"C#1": 0.81, "Si#2": 0.06, "Si#3": 0.06, "Si#4": 0.06}, "isotopes_in_r²SCAN": [{"change": "¹³C in place of ¹²C at C#1", "wavenumber_cm⁻¹": 612, "shift_cm⁻¹": -19.8}], "by_method_with_64_sites_and_one_k_point_cm⁻¹": {"r²SCAN": 632, "HSE06": 657, "PBEsol": 642, "RPBE": 631}, "methods'_range_as_%_of_their_mean": 4.2}], "light_atoms_in_r²SCAN": [{"atom": "C#1", "neighbours_Å": {"Si#2": 1.987, "Si#4": 1.987, "Si#3": 1.987, "Bi#5": 2.402}, "principal_axes": [{"axis": "0.71 0.00 0.71", "force_constant_eV/Å²": 14.9, "own_wavenumber_cm⁻¹": 581, "quartiles_cm⁻¹": [630, 630, 630]}, {"axis": "0.41 -0.82 -0.41", "force_constant_eV/Å²": 14.9, "own_wavenumber_cm⁻¹": 581, "quartiles_cm⁻¹": [630, 630, 630]}, {"axis": "-0.58 -0.58 0.58", "force_constant_eV/Å²": 9.7, "own_wavenumber_cm⁻¹": 469, "quartiles_cm⁻¹": [450, 510, 510]}]}], "bonds_by_method_with_64_sites_and_one_k_point_Å": {"mean from C#1 to Si#2, Si#4 and Si#3": {"r²SCAN": 1.989, "HSE06": 1.988, "PBEsol": 1.979, "RPBE": 1.988}}, "host_crystal": {"primitive_cell_Å": ["0.0000 2.7221 -2.7221", "-2.7221 -2.7221 0.0000", "0.0000 2.7221 2.7221"], "supercell_matrices": {"216 sites": [[-3, -6, -3], [-3, 0, 3], [-3, 0, -3]], "64 sites": [[-2, -4, -2], [-2, 0, 2], [-2, 0, -2]]}}, "run_times": ["r²SCAN relaxation, force constants and local modes, in VASP, in the main cell (216 atoms): 4,174 s on 32 vCPUs (AMD EPYC).", "r²SCAN relaxation and displacements, in VASP, in the small cell (64 atoms): 300 s on 16 vCPUs (Intel Xeon).", "HSE06 relaxation and displacements, in VASP, in the small cell (64 atoms): 762 s on 16 vCPUs (AMD EPYC).", "PBEsol relaxation and displacements, in VASP, in the small cell (64 atoms): 111 s on 16 vCPUs (AMD EPYC).", "RPBE relaxation and displacements, in VASP, in the small cell (64 atoms): 64 s on 16 vCPUs (AMD EPYC).", "r²SCAN single point at another spin, in VASP, in the small cell (64 atoms): 73 s on 16 vCPUs (AMD EPYC)."]}